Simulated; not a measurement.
{"property": "local vibrational modes of a defect", "host": "α-Al₂O₃", "formula": "Al2O3", "defect": "C on a site of O paired with N on a site of O", "symbol": "C_O–N_O", "charge": "+1", "space_group_of_the_host": "R-3c", "series": ["Local modes of C on a site of O paired with another defect, in α-Al₂O₃", "Local modes of C_O–N_O in α-Al₂O₃, by charge", "Local modes of C_O–N_O(+1) across hosts"], "method": "Every value is calculated by DFT, and not measured, in the plane-wave PAW program VASP 6.6.1, and is in the meta-GGA r²SCAN unless it's under another method's name. The cell has 80 sites, on the lattice of r²SCAN in our DFT code, with one mean-value k-point, a cutoff of 500 eV and the PAW files Al, C_GW_new, N_GW_new and O_GW_new. Its charge has a uniform background, and its forces no correction for that. Each run began with a rough one in PBEsol, from neutral atoms, whose mismatch in charge can set off a BRMIX warning there. The form and spin that it starts from were the lowest at this charge in HSE06, in a search of many sites, shapes and spins in our DFT code, on an earlier build, in which this charge is stable for some Fermi levels. That leaves out states whose carrier spreads into the host's bands. Such a search misses a lower form in about 4% of cases. r²SCAN relaxed that start, and moved each light atom (C#2 and N#1) by ±0.02 Å along three axes. The other force constants began as the perfect supercell's in r²SCAN, with guessed springs for new bonds. Those that a local mode needs were then calculated, by further moves along it, until at least 95% of it lay along calculated moves. That analysis is by our own code. To compare methods, the screened hybrid HSE06 and the GGAs PBEsol and RPBE were each set to relax the defect in that cell, and to move it there along the highest of those modes, up to three (only the highest of a degenerate set), allowing for a small change in their shape. All keep that one lattice. Each method's own would change its values. There is no dispersion term, spin–orbit coupling, temperature or zero-point expansion of the lattice.", "lab_check": "For modes of heavier atoms, r²SCAN passed a check against 45 measured lines in semiconductors, with none in an oxide. It found no mode for one. Its harmonic values of the rest were 2.0% off on average and 9% at worst, and its changes between defects in one host were 8% off, with the right sign in 269 of the 270 that were over 3%. HSE06 was about 2% off, and PBEsol and RPBE 3 to 4% too low. Over both H and heavier atoms, 45 isotope shifts were 4.6% off. Most of the measured lines were read in abstracts, reviews and tables, and no mode in a gap of the host's bands was among them.", "known_error": "In 95 defects in oxides, nitrides and other crystals with wide gaps, a cell of about twice this size changed local modes by 0.5% on average and 2.6% at most, but for one that relaxed otherwise. A 2×2×2 k-mesh changed those of about 120 defects by 0.2% on average and 3% at most. Harder PAW files at 950 eV changed 115 defects' modes by 0.5% on average and 7% at most. Moving every atom changed three defects' by at most 0.2%. A mode near a band's edge can count as local in one cell and not in another, and one can be missed if it's weakly localised, above all in a gap, or if it lies mostly on a displaced neighbour. Under 1,000 cm⁻¹ HSE06's values, which come from its forces, are now and then rough. ", "definitions": "A local mode here lies outside the perfect crystal's phonon bands (over 1% above their top, or in a gap and 2.5% clear of them), and has at least 30% of its kinetic energy on the light atoms and their neighbours. The defect's other atoms may have modes of their own, which are given apart, and only where they were calculated and lie over 2% above the bands. The point group is that of the atoms within about 3 Å of the defect, to 0.05 Å. Modes that it makes degenerate are given as one, at their mean, since the cell's shape and its k-points can split them, and can lower the point group too. Wavenumbers are harmonic unless they're called anharmonic, and are for each element's commonest isotope. Whether a mode shows in infrared absorption or Raman scattering isn't calculated. A light atom's force constants and own wavenumbers are with every other atom held, along its three principal axes, and aren't lines of a spectrum. Its quartiles are those of the wavenumbers among which its kinetic energy along that axis is shared once all atoms move. Inside the host's bands these are rough, since they rest mostly on the perfect crystal's force constants, and are no sharp lines. A small v is a vacancy.", "notes": ["In the search another spin lay within about 0.1 eV, so its spin is undecided."], "structure_in_r²SCAN": {"shape": "One N lies 0.70 Å from a 4-fold site of O, with 1 C at 1.38 Å and 3 Al at 1.89 to 2.05 Å. One C lies 0.73 Å from a 4-fold site of O, with 1 N at 1.38 Å, 4 Al at 2.01 to 2.55 Å and 3 O at 2.48 to 2.59 Å. Those two atoms are 1.38 Å apart.", "point_group": "C1", "atoms_Å": {"N#1": "0.000 0.000 0.000", "C#2": "0.862 -0.040 -1.080", "Al#3": "0.611 1.772 -0.239", "Al#4": "0.572 -1.274 1.358", "Al#5": "0.424 -1.358 -2.528", "Al#6": "-1.839 0.164 -0.880", "Al#7": "2.959 0.119 -0.695", "O#8": "2.275 -1.167 0.621"}, "largest_force_left_eV/Å": 0.008}, "electrons_in_r²SCAN": {"net_spin_μB": 2, "moments_in_the_atoms'_spheres_μB": {"N#1": 0.27, "C#2": 0.66}, "least_gap_within_one_spin_at_the_k_point_eV": 3.31, "energies_of_other_net_spins_above_it_unrelaxed_eV": {"0 μB, with every electron paired (opposed spins weren't tried, and may lie lower)": 0.52, "4 μB": 7.56}}, "top_of_the_host's_phonon_bands_in_r²SCAN": "877 cm⁻¹, from the force constants of a perfect cell of 190 sites. Those lack the long-range field of the longest longitudinal optical waves, which may lie higher, or in a gap. Without that field a gap among the optical bands can also close, and a mode in it then isn't listed.", "local_modes": [{"r²SCAN_wavenumber_cm⁻¹": 1220, "degeneracy": 1, "lies": "39% above the host's phonon bands", "motion": "It mainly stretches N#1–C#2.", "shares_of_its_kinetic_energy": {"C#2": 0.57, "N#1": 0.42}, "moves_for_a_longest_of_1": {"N#1": "-0.48 -0.06 0.63", "C#2": "0.57 -0.14 -0.81", "Al#3": "0.02 0.06 -0.01", "Al#5": "0.02 0.04 0.03"}, "changes_of_bonds_with_those_moves": {"N#1–C#2": 1.78, "C#2–Al#5": -0.6, "C#2–Al#3": 0.58, "C#2–Al#7": -0.43, "C#2–O#8": 0.19, "N#1–Al#3": 0.35, "N#1–Al#4": -0.33, "N#1–Al#6": -0.14}, "direction_of_C#2's_move": "36° from the c axis", "isotopes_in_r²SCAN": [{"change": "¹³C in place of ¹²C at C#2", "wavenumber_cm⁻¹": 1193, "shift_cm⁻¹": -26.8}, {"change": "¹⁵N in place of ¹⁴N at N#1", "wavenumber_cm⁻¹": 1203, "shift_cm⁻¹": -16.9}], "by_method_cm⁻¹": {"r²SCAN": 1220, "HSE06": 1280, "PBEsol": 1226, "RPBE": 1205}, "methods'_range_as_%_of_their_mean": 6.0}], "light_atoms_in_r²SCAN": [{"atom": "C#2", "neighbours_Å": {"N#1": 1.383, "Al#5": 2.007, "Al#3": 2.014, "Al#7": 2.138, "O#8": 2.482}, "principal_axes": [{"axis": "-0.52 0.24 0.82", "force_constant_eV/Å²": 40.9, "own_wavenumber_cm⁻¹": 963, "quartiles_cm⁻¹": [390, 1220, 1220]}, {"axis": "0.65 0.74 0.20", "force_constant_eV/Å²": 18.7, "own_wavenumber_cm⁻¹": 651, "quartiles_cm⁻¹": [530, 670, 750]}, {"axis": "0.55 -0.63 0.54", "force_constant_eV/Å²": 12.2, "own_wavenumber_cm⁻¹": 526, "quartiles_cm⁻¹": [420, 520, 630]}]}, {"atom": "N#1", "neighbours_Å": {"C#2": 1.383, "Al#3": 1.89, "Al#4": 1.948, "Al#6": 2.046}, "principal_axes": [{"axis": "-0.55 -0.21 0.81", "force_constant_eV/Å²": 37.3, "own_wavenumber_cm⁻¹": 851, "quartiles_cm⁻¹": [300, 670, 1220]}, {"axis": "0.61 -0.76 0.21", "force_constant_eV/Å²": 21.2, "own_wavenumber_cm⁻¹": 641, "quartiles_cm⁻¹": [480, 660, 750]}, {"axis": "-0.57 -0.61 -0.55", "force_constant_eV/Å²": 16.5, "own_wavenumber_cm⁻¹": 566, "quartiles_cm⁻¹": [460, 570, 640]}]}], "bonds_by_method_Å": {"N#1–C#2": {"r²SCAN": 1.383, "HSE06": 1.37, "PBEsol": 1.379, "RPBE": 1.388}}, "host_crystal": {"primitive_cell_Å": ["-4.7596 0.0000 0.0000", "2.3798 -4.1219 0.0000", "-2.3798 1.3740 4.3321"], "supercell_matrices": {"80 sites": [[-2, -2, 0], [-2, 0, 0], [0, 0, -2]]}}, "run_times": ["r²SCAN relaxation, force constants and local modes, in VASP, in the small cell (80 atoms): 3,396 s on 16 vCPUs (AMD EPYC).", "HSE06 relaxation and displacements, in VASP, in the small cell (80 atoms): 1,274 s on 32 vCPUs (AMD EPYC).", "PBEsol relaxation and displacements, in VASP, in the small cell (80 atoms): 233 s on 16 vCPUs (AMD EPYC).", "RPBE relaxation and displacements, in VASP, in the small cell (80 atoms): 458 s on 16 vCPUs (AMD EPYC).", "r²SCAN single point at another spin, in VASP, in the small cell, 2 runs (80 atoms): 94 to 110 s each on 16 vCPUs (AMD EPYC, Intel Xeon)."]}